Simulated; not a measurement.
{"formula": "RhPdSn2", "space_group": "Pmc2_1", "property": "plasma frequency and Fermi velocity", "method": {"name": "r²SCAN", "program": "The DFT code and BoltzTraP2 26.3.1", "known_error": "In our tests on 28 metals, its plasma frequencies missed the measured ones by 13% in the median and were mostly too high, most of all in the magnets Fe and FeSn, at 1.7 and 2.6 times the measured."}, "notes": ["BoltzTraP2 interpolated the bands from 564 irreducible k-points. The sums over the Fermi surface are at 300 K, without spin–orbit coupling. The plasma frequency is Drude's, unscreened. All electrons are taken to have one mean free path λ, which isn't calculated. Correlations that make electrons heavier are left out."], "values": {"plasma_frequency_eV": 3.97, "rms_fermi_velocity_1e5_m_per_s": 6.09, "resistivity_times_mean_free_path_1e-16_ohm_m2": 21.5, "lowest_plasma_frequency_eV": 3.07, "highest_plasma_frequency_eV": 5.24, "resistivity_times_mean_free_path_along_best_axis_1e-16_ohm_m2": 13.4, "resistivity_times_mean_free_path_along_worst_axis_1e-16_ohm_m2": 34.3}, "structure": {"cell": {"a": 3.926, "b": 6.585, "c": 5.887}, "sites": [["Rh", "2a", 0, 0.0438, 0], ["Pd", "2b", 0.5, 0.4473, 0.0157], ["Sn", "2a", 0, 0.3315, 0.312], ["Sn", "2b", 0.5, 0.1525, 0.7086]], "relaxed_in": "r²SCAN", "starting_structure": "a guess, made by putting other elements into another crystal's structure, and relaxing or resizing it with learned potentials"}, "ground_state": {"method": "r²SCAN", "program": "dft", "energy_above_hull_meV_per_atom": 0, "magnetic_order": "none"}, "notes_on_the_results": {"notes": ["The plasma frequency is 5.24 eV along a, 3.23 along b and 3.07 along c, with a root mean square of 3.97. On their own k-mesh, these sums have 0.31 states per eV and atom at the Fermi level.", "The resistivity times λ is 13.4 × 10⁻¹⁶ Ω m² along a, 27.9 along b and 34.3 along c, with a harmonic mean of 21.5."]}, "run_times": {"this_property": ["r²SCAN single point with band energies (8 atoms, 280 k-points, bands at 96 k-points): 28 s on 4 vCPUs (AMD EPYC).", "r²SCAN single point with band energies, 4 runs (8 atoms, 280 k-points): from 14 s (bands at 236 k-points) to 19 s (bands at 320 k-points) on 16 vCPUs (AMD EPYC), summing to 70 s.", "BoltzTraP2, band interpolation and Boltzmann transport, 3 runs (8 atoms, 6 bands): from 5 s (236 irreducible k-points) to 9 s (564 irreducible k-points) on 4 vCPUs (AMD EPYC), summing to 21 s.", "Together these used 22 vCPU-minutes."]}}